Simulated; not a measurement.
{"material": "P4/nmm SnO(001) on P2/c YTaO₄(001)", "family": "junctions of semiconductors and insulators", "design": {"substrate": "YTaO4", "film": "SnO", "fit": 1}, "method": "One abrupt interface between two stoichiometric slabs in vacuum, at 0 K, with the film strained to the substrate. Indices are on the axes of each space group's standard setting. Each crystal was relaxed beforehand in r²SCAN+rVV10 in VASP. The learned potential PET-MAD ranked its faces and endings, and with D3 chose the arrangement, and but for magnetic metals and some other magnets set the film's thinning and inner displacements and each slab's far face, which DFT holds as they are. r²SCAN+rVV10 in our DFT code (PAW, 480 eV, dipole correction) relaxed up to 6 Å on each side of the interface, and the same atoms of each slab alone, for up to three pairs of endings. The values are those of the pair with the highest work of separation less the cost of its two cuts, which is the potential's less what the bare slabs gain in DFT. Band edges are those of the unstrained bulk crystals in HSE06, plus any spin–orbit shift from r²SCAN in VASP, lined up by the atoms' potentials in each slab's middle, and followed to the interface along any field there.", "check_against_measurements": {"summary": "The valence offsets were compared with published measurements on 103 pairs, whatever face was measured, and the conduction offsets on 40, many of them derived from measured gaps. They were 0.91 and 0.93 eV off (root mean square). Half of the valence offsets were within 0.38 eV, but 19 missed by over 1 eV, and the worst by 3.9 eV. Sorted afterwards, those with a face that is said to be made neutral by a partly filled plane, or with a warning of a field, did no better than predicting no change, and those with a gap of over 6 eV were about 1.2 eV off. The work and the dipole are unchecked. About a fifth of the library was added after this comparison: most of its magnets, ordered alloys and semimetals, every crystal of over 24 atoms, and those with Pr, Nd or a noble gas.", "properties": {"valence offset": {"bar": "missed, with a mean error in a change of 0.92 eV, against a bar of 0.35 and 1.76 for predicting no change", "least_change_taken_as_resolved": "0.95 eV"}, "conduction offset": {"bar": "missed, with a mean error in a change of 0.70 eV, against a bar of 0.35 and 1.42 for predicting no change", "least_change_taken_as_resolved": "0.95 eV"}}}, "warnings": ["Nothing tests how far the two crystals would react in time, or whether this interface could be grown. Other faces, endings or oxygen contents can give very different values."], "caution": "Some of these results are doubtful; see the notes after them.", "substrate": {"formula": "YTaO4", "space_group": "P2/c", "lattice_lengths_A": [5.108, 5.432, 5.293], "face": "(001)", "cells_in_the_ending": 1, "outer_planes_before_relaxing": "O, O at 0.5 Å, YTa at 1.3 Å, O at 2.1 Å (the cut goes through a plane of O₂, and leaves it partly filled, with O)", "on_the_relaxed_bare_face": "each element's outermost atom lies at a depth of 0.0 Å for O, 1.1 Å for Ta and 1.1 Å for Y", "hse06_gap_eV": 5.63, "r2scan_rvv10_gap_without_spin_orbit_coupling_eV": 4.56, "spin_orbit_coupling_included": true, "bare_ionisation_energy_eV": 8.63, "bare_electron_affinity_eV": 3.0}, "film": {"formula": "SnO", "space_group": "P4/nmm", "lattice_lengths_A": [3.797, 3.797, 4.771], "face": "(001)", "cells_in_the_ending": 1, "outer_planes_before_relaxing": "Sn, O₂ at 1.2 Å, Sn at 2.3 Å", "on_the_relaxed_bare_face": "each element's outermost atom lies at a depth of 0.0 Å for Sn and 1.2 Å for O", "note": "The lattice lengths are the unstrained crystal's, and the bare levels the strained film's.", "hse06_gap_eV": 0.24, "r2scan_rvv10_gap_without_spin_orbit_coupling_eV": -0.01, "spin_orbit_coupling_included": true, "bare_ionisation_energy_eV": 4.37, "bare_electron_affinity_eV": 4.13}, "fit": "2 cells of SnO(001) on 1 of YTaO₄(001), with [1-10] along [100], in 27.7 Å² and 82 atoms; the film is strained by +1.1% and −4.9% in the plane and +1.6% along its normal", "values": {"valence_offset_eV": 3.75, "conduction_offset_eV": -1.64, "work_of_separation_J_per_m2": 0.71, "shortest_distance_across_A": 2.94, "interface_dipole_eV": -0.51, "alignment": "straddling (type I), with the lower conduction edge in SnO and the higher valence edge in SnO"}, "standard_errors": {}, "definitions": {"valence_offset_eV": "The film's valence edge less the substrate's.", "conduction_offset_eV": "The film's conduction edge less the substrate's.", "work_of_separation_J_per_m2": "The energy to part the interface into two relaxed slabs, with the film still strained.", "shortest_distance_across_A": "The shortest distance between an atom of the substrate and one of the film.", "interface_dipole_eV": "How far joining raises the film's levels against the substrate's, from where a common vacuum level puts them."}, "search": ["the learned potential PET-MAD, with D3's dispersion, relaxed 32 placings, and has a work of separation of 0.67 J/m² for this one", "YTaO₄ ends, before relaxing and in one cell of its face, in O, O at 0.5 Å, YTa at 1.3 Å, O at 2.1 Å (the cut goes through a plane of O₂, and leaves it partly filled, with O)", "SnO ends, before relaxing and in one cell of its face, in Sn, O₂ at 1.2 Å, Sn at 2.3 Å"], "other_endings": [], "bonding": "shortest distance across 2.94 Å (Sn–O, the film's atom first); contacts within 1.17 times their covalent radii and 0.7 Å of both atoms' shortest: Sn–Y 7.2 per nm² at 3.38–3.43 Å, Sn–Ta 7.2 per nm² at 3.49–3.52 Å", "structure": {"cell_A": [[5.108, 0.0, 0.0], [0.0, 5.432, 0.0], [0.0, 0.0, 56.0]], "symbols": "O O Y Ta O O O O Y Ta O O O O Y Ta O O O O Y Ta O O O O Y Ta O O O O Y Ta O O O O Y Ta O O Sn O O Sn Sn O O Sn Sn O O Sn Sn O O Sn Sn O O Sn Sn O O Sn Sn O O Sn Sn O O Sn Sn O O Sn Sn O O Sn", "substrate_atoms": 42, "positions_from_the_learned_potential_A": [[0.2, 2.72, 7.09], [3.31, 0.32, 7.26], [1.83, 4.14, 8.18], [4.41, 1.51, 8.13], [0.62, 0.37, 8.89], [3.09, 2.47, 9.23], [0.45, 2.99, 9.7], [3.04, 5.03, 9.95], [1.64, 1.29, 10.78], [4.21, 3.82, 10.79], [0.25, 5.04, 11.59], [2.87, 3.03, 12.0], [0.13, 2.42, 12.21], [2.73, 0.44, 12.63], [1.35, 4.16, 13.42], [3.91, 1.66, 13.42], [5.09, 0.44, 14.21], [2.58, 2.38, 14.7], [4.94, 3.05, 14.78], [2.42, 4.99, 15.26], [1.05, 1.27, 16.05], [3.61, 3.77, 16.05], [4.79, 4.99, 16.84], [2.28, 3.05, 17.33], [4.64, 2.38, 17.41], [2.12, 0.44, 17.89], [0.75, 4.16, 18.68], [3.31, 1.66, 18.68], [4.49, 0.44, 19.47], [1.98, 2.42, 19.91], [4.35, 3.04, 20.12], [1.86, 5.03, 20.51], [0.47, 1.29, 21.31], [3.0, 3.82, 21.32], [4.17, 5.03, 22.18], [1.69, 2.97, 22.44], [4.15, 2.46, 22.87], [1.5, 0.36, 23.18], [0.28, 4.13, 23.94], [2.82, 1.49, 23.93], [3.9, 0.31, 24.86], [1.92, 2.66, 25.05], [4.17, 0.11, 48.91], [2.9, 1.47, 47.73], [2.9, 4.18, 47.73], [1.62, 0.11, 46.55], [4.18, 0.1, 43.96], [2.9, 1.46, 42.78], [2.9, 4.18, 42.79], [1.62, 0.1, 41.61], [4.18, 0.1, 39.11], [2.9, 1.46, 37.94], [2.9, 4.18, 37.94], [1.62, 0.1, 36.77], [4.18, 0.1, 34.27], [2.9, 1.46, 33.09], [2.9, 4.18, 33.1], [1.62, 0.1, 31.92], [4.13, 0.13, 29.19], [2.9, 1.47, 27.89], [2.9, 4.18, 27.97], [1.57, 0.08, 26.86], [1.62, 2.83, 48.91], [0.34, 4.18, 47.73], [0.34, 1.47, 47.73], [4.18, 2.83, 46.55], [1.62, 2.82, 43.96], [0.34, 4.17, 42.78], [0.34, 1.46, 42.79], [4.17, 2.82, 41.61], [1.62, 2.82, 39.11], [0.34, 4.17, 37.94], [0.34, 1.46, 37.94], [4.17, 2.82, 36.77], [1.62, 2.82, 34.27], [0.34, 4.17, 33.09], [0.34, 1.46, 33.1], [4.17, 2.82, 31.92], [1.66, 2.81, 29.19], [0.34, 4.19, 28.18], [0.34, 1.47, 28.07], [4.22, 2.85, 26.86]], "relaxed_positions_A": [[0.2, 2.72, 7.09], [3.31, 0.32, 7.26], [1.83, 4.14, 8.18], [4.41, 1.51, 8.13], [0.62, 0.37, 8.89], [3.09, 2.47, 9.23], [0.45, 2.99, 9.7], [3.04, 5.03, 9.95], [1.64, 1.29, 10.78], [4.21, 3.82, 10.79], [0.25, 5.04, 11.59], [2.87, 3.03, 12.0], [0.13, 2.42, 12.21], [2.73, 0.44, 12.63], [1.35, 4.16, 13.42], [3.91, 1.66, 13.42], [5.09, 0.44, 14.21], [2.58, 2.38, 14.7], [4.94, 3.05, 14.78], [2.42, 4.99, 15.26], [1.05, 1.27, 16.05], [3.61, 3.77, 16.05], [4.79, 4.99, 16.84], [2.28, 3.05, 17.33], [4.64, 2.38, 17.41], [2.12, 0.44, 17.89], [0.75, 4.16, 18.68], [3.31, 1.66, 18.68], [4.49, 0.44, 19.47], [1.97, 2.41, 19.9], [4.35, 3.04, 20.1], [1.85, 5.03, 20.5], [0.46, 1.29, 21.31], [3.0, 3.81, 21.32], [4.15, 5.05, 22.17], [1.68, 2.97, 22.43], [4.13, 2.46, 22.84], [1.5, 0.36, 23.15], [0.28, 4.14, 23.96], [2.8, 1.5, 23.91], [3.9, 0.33, 24.84], [1.9, 2.65, 25.04], [4.17, 0.11, 48.7], [2.89, 1.47, 47.51], [2.89, 4.18, 47.51], [1.61, 0.11, 46.34], [4.17, 0.1, 43.75], [2.89, 1.46, 42.57], [2.89, 4.17, 42.57], [1.61, 0.1, 41.4], [4.17, 0.1, 38.9], [2.89, 1.46, 37.73], [2.89, 4.17, 37.73], [1.61, 0.1, 36.55], [4.17, 0.1, 34.06], [2.89, 1.46, 32.88], [2.89, 4.17, 32.88], [1.61, 0.1, 31.71], [4.13, 0.12, 29.17], [2.89, 1.45, 27.86], [2.89, 4.17, 27.96], [1.55, 0.06, 26.84], [1.61, 2.83, 48.7], [0.33, 4.18, 47.51], [0.33, 1.47, 47.51], [4.17, 2.82, 46.34], [1.61, 2.82, 43.75], [0.33, 4.17, 42.57], [0.33, 1.46, 42.57], [4.16, 2.82, 41.4], [1.61, 2.82, 38.9], [0.33, 4.17, 37.73], [0.33, 1.46, 37.73], [4.16, 2.82, 36.55], [1.61, 2.82, 34.06], [0.33, 4.17, 32.88], [0.33, 1.46, 32.88], [4.16, 2.82, 31.71], [1.65, 2.79, 29.17], [0.33, 4.18, 28.17], [0.33, 1.46, 28.03], [4.21, 2.85, 26.84]], "largest_force_eV_per_A": 0.039}, "notes_on_the_results": {"warnings": ["YTaO₄'s bare levels, and so the dipole, are those of its partly filled plane, and may be far from a real surface's. So may the line-up, where the crystals hardly bond.", "r²SCAN all but closes SnO's gap, so its edges are less sure."]}, "run_times": ["structure search with the learned potential PET-MAD and D3 (82 atoms): 168 s on 16 vCPUs (AMD EPYC).", "r²SCAN+rVV10 potentials and edges of a bulk crystal in our DFT code, 2 runs (4 to 12 atoms): 4 to 7 s each on 16 vCPUs (AMD EPYC, Intel Xeon).", "HSE06 band edges of a bulk crystal in our DFT code, 2 runs (4 to 12 atoms): 8 to 12 s each on 16 vCPUs (AMD EPYC).", "r²SCAN+rVV10 relaxation of a slab in our DFT code, 3 runs (40 to 82 atoms): 57 to 278 s each on 16 vCPUs (AMD EPYC, Intel Xeon).", "r²SCAN+rVV10 single point of a slab in our DFT code, 3 runs (40 to 82 atoms): 15 to 82 s each on 16 vCPUs (AMD EPYC, Intel Xeon)."]}